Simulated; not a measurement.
{"series": "Adsorption of SiH3(NMe2) on hydroxylated (0001) faces of semiconductors", "what_changes": "the compound", "about": "These values are gathered from the members' own records, and the series may have further members that aren't given here. A pair of members is compared in the methods that have both. The methods disagree on it if two put it in opposite orders, each by more than any stated margin, and it's otherwise too close to tell if one is within that margin. Signs are counted likewise. A percentage is null where the mean size is within the margin. Agreement between methods doesn't show that they're right.", "quantities": [{"quantity": "adsorption energy, in eV", "methods_and_checks": ["Plane-wave PAW DFT, with one adsorbate in a periodic slab's cell. A learned potential proposed the poses, r²SCAN+rVV10 relaxed the best, and the other functionals took its lowest structure, which they relaxed again on metals and left as it was elsewhere, so another form may be lower in them. Each value is for the lowest structure found in which the adsorbate stays whole, counted from the clean slab and the free adsorbate, and is negative for binding. A member that reacted in every start, or in effect in its lowest structure, is missing. Reactions weren't searched for and no barrier was calculated, so a member with no remark on a lower product may be only metastable too. Members can also differ in their cell, as each one's coverage shows, and unlike surfaces in their slab's thickness and in how fully they're ended."], "members": [{"member": "4H-SiC(0001), with one OH on each top Si atom", "note": "1.0 per nm²; hydrogen-bonded; its class is unchecked against measurements", "r²SCAN+rVV10": -0.54, "rev-vdW-DF2": -0.49, "RPBE-D3": -0.46, "HSE06-D3": -0.54, "ωB97M-V": -0.57}, {"member": "AlN(0001), with OH on three in four of the top Al atoms and H₂O on the rest", "note": "1.0 per nm²; hydrogen-bonded; counted from a metastable form of the clean slab; the search also met a lower product of a reaction, at -0.64 eV in r²SCAN+rVV10; its class is unchecked against measurements", "r²SCAN+rVV10": -0.59, "rev-vdW-DF2": -0.52, "RPBE-D3": -0.53, "HSE06-D3": -0.58, "ωB97M-V": -0.56}, {"member": "hydroxylated wurtzite ZnO(0001), with 5.6 bridging OH per nm²", "note": "0.9 per nm²; Si bonded to the surface's O at 1.72 Å, with 6 Zn–O bonds of the slab opened; its class is unchecked against measurements", "r²SCAN+rVV10": -1.84, "rev-vdW-DF2": -1.49, "RPBE-D3": -1.77, "HSE06-D3": -1.91, "ωB97M-V": -1.69}], "agreement": {"margin": 0.05, "all methods": {"on_each_member's_sign": {"agree": 3, "disagree": 0}, "on_each_pair's_order": {"agree": 2, "disagree": 0, "too_close_to_tell": 1}}, "rev-vdW-DF2 against r²SCAN+rVV10": {"on_each_member's_sign": {"agree": 3, "disagree": 0}, "on_each_pair's_order": {"agree": 2, "disagree": 0, "too_close_to_tell": 1}, "mean_difference": 0.157, "mean_absolute_difference_as_percent_of_the_mean_size": 15.8, "mean_absolute_difference_in_changes_between_members_as_percent_of_their_mean_size": 23.1}, "RPBE-D3 against r²SCAN+rVV10": {"on_each_member's_sign": {"agree": 3, "disagree": 0}, "on_each_pair's_order": {"agree": 2, "disagree": 0, "too_close_to_tell": 1}, "mean_difference": 0.07, "mean_absolute_difference_as_percent_of_the_mean_size": 7.1, "mean_absolute_difference_in_changes_between_members_as_percent_of_their_mean_size": 1.5}, "HSE06-D3 against r²SCAN+rVV10": {"on_each_member's_sign": {"agree": 3, "disagree": 0}, "on_each_pair's_order": {"agree": 2, "disagree": 0, "too_close_to_tell": 1}, "mean_difference": -0.02, "mean_absolute_difference_as_percent_of_the_mean_size": 2.7, "mean_absolute_difference_in_changes_between_members_as_percent_of_their_mean_size": 6.2}, "ωB97M-V against r²SCAN+rVV10": {"on_each_member's_sign": {"agree": 3, "disagree": 0}, "on_each_pair's_order": {"agree": 2, "disagree": 0, "too_close_to_tell": 1}, "mean_difference": 0.05, "mean_absolute_difference_as_percent_of_the_mean_size": 7.1, "mean_absolute_difference_in_changes_between_members_as_percent_of_their_mean_size": 13.8}}}]}